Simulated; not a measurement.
{"material": "F-43m BAs(110) on P-6m2 GaSe(0001)", "family": "junctions of semiconductors and insulators", "design": {"substrate": "GaSe", "film": "BAs", "fit": 1}, "method": "One abrupt interface between two stoichiometric slabs in vacuum, at 0 K, with the film strained to the substrate. Indices are on the axes of each space group's standard setting. Each crystal was relaxed beforehand in r²SCAN+rVV10 in VASP. The learned potential PET-MAD ranked its faces and endings, and with D3 chose the arrangement, and but for magnetic metals and some other magnets set the film's thinning and inner displacements and each slab's far face, which DFT holds as they are. r²SCAN+rVV10 in our DFT code (PAW, 480 eV, dipole correction) relaxed up to 6 Å on each side of the interface, and the same atoms of each slab alone, for up to three pairs of endings. The values are those of the pair with the highest work of separation less the cost of its two cuts, which is the potential's less what the bare slabs gain in DFT. Band edges are those of the unstrained bulk crystals in HSE06, plus any spin–orbit shift from r²SCAN in VASP, lined up by the atoms' potentials in each slab's middle, and followed to the interface along any field there.", "check_against_measurements": {"summary": "The valence offsets were compared with published measurements on 103 pairs, whatever face was measured, and the conduction offsets on 40, many of them derived from measured gaps. They were 0.91 and 0.93 eV off (root mean square). Half of the valence offsets were within 0.38 eV, but 19 missed by over 1 eV, and the worst by 3.9 eV. Sorted afterwards, those with a face that is said to be made neutral by a partly filled plane, or with a warning of a field, did no better than predicting no change, and those with a gap of over 6 eV were about 1.2 eV off. The work and the dipole are unchecked. About a fifth of the library was added after this comparison: most of its magnets, ordered alloys and semimetals, every crystal of over 24 atoms, and those with Pr, Nd or a noble gas.", "properties": {"valence offset": {"bar": "missed, with a mean error in a change of 0.92 eV, against a bar of 0.35 and 1.76 for predicting no change", "least_change_taken_as_resolved": "0.95 eV"}, "conduction offset": {"bar": "missed, with a mean error in a change of 0.70 eV, against a bar of 0.35 and 1.42 for predicting no change", "least_change_taken_as_resolved": "0.95 eV"}}}, "known_limit": "Our DFT code often warns that a k-mesh, which is shifted off Γ, lacks the crystal's symmetry. For 107 bulk crystals with that warning, the HSE06 gaps were within 0.1 eV of VASP's. Its effect on the slabs is untested.", "warnings": ["Nothing tests how far the two crystals would react in time, or whether this interface could be grown. Other faces, endings or oxygen contents can give very different values."], "caution": "Some of these results are doubtful; see the notes after them.", "substrate": {"formula": "GaSe", "space_group": "P-6m2", "lattice_lengths_A": [3.76, 3.76, 16.028], "face": "(0001)", "cells_in_the_ending": 1, "outer_planes_before_relaxing": "Se, Ga at 1.2 Å", "on_the_relaxed_bare_face": "each element's outermost atom lies at a depth of 0.0 Å for Se and 1.2 Å for Ga", "hse06_gap_eV": 1.78, "r2scan_rvv10_gap_without_spin_orbit_coupling_eV": 1.39, "spin_orbit_coupling_included": true, "bare_ionisation_energy_eV": 5.44, "bare_electron_affinity_eV": 3.66}, "film": {"formula": "BAs", "space_group": "F-43m", "lattice_lengths_A": [4.78, 4.78, 4.78], "face": "(110)", "cells_in_the_ending": 1, "outer_planes_before_relaxing": "BAs, BAs at 1.7 Å", "on_the_relaxed_bare_face": "each element's outermost atom lies at a depth of 0.0 Å for As and 0.6 Å for B", "note": "The lattice lengths are the unstrained crystal's, and the bare levels the strained film's.", "hse06_gap_eV": 1.75, "r2scan_rvv10_gap_without_spin_orbit_coupling_eV": 1.34, "spin_orbit_coupling_included": true, "bare_ionisation_energy_eV": 5.26, "bare_electron_affinity_eV": 3.51}, "fit": "4 cells of BAs(110) on 5 of GaSe(0001), with [1-10] along [1-100], in 61.2 Å² and 192 atoms; the film is strained by −1.7% and −3.7% in the plane and +0.8% along its normal", "values": {"valence_offset_eV": 0.22, "conduction_offset_eV": 0.19, "work_of_separation_J_per_m2": 0.26, "shortest_distance_across_A": 3.66, "interface_dipole_eV": 0.04, "alignment": "staggered (type II), with the lower conduction edge in GaSe and the higher valence edge in BAs"}, "standard_errors": {"valence_offset_eV": 0.01, "conduction_offset_eV": 0.01, "interface_dipole_eV": 0.01, "shortest_distance_across_A": 0.01}, "definitions": {"valence_offset_eV": "The film's valence edge less the substrate's.", "conduction_offset_eV": "The film's conduction edge less the substrate's.", "work_of_separation_J_per_m2": "The energy to part the interface into two relaxed slabs, with the film still strained.", "shortest_distance_across_A": "The shortest distance between an atom of the substrate and one of the film.", "interface_dipole_eV": "How far joining raises the film's levels against the substrate's, from where a common vacuum level puts them.", "standard_errors": "Rough allowances for tied endings, a field in a slab, charge in r²SCAN's bands or a semimetal's gap on the k-mesh. They aren't statistical, and leave out the method's own error."}, "search": ["the learned potential PET-MAD, with D3's dispersion, relaxed 32 placings of 2 pairs of endings, and has a work of separation of 0.27 J/m² for this one", "GaSe ends, before relaxing and in one cell of its face, in Se, Ga at 1.2 Å", "BAs ends, before relaxing and in one cell of its face, in BAs, BAs at 1.7 Å"], "other_endings": ["in the same DFT with GaSe ending in another arrangement of the same planes, which ranks 0.00 J/m² behind: valence offset +0.20 eV, conduction offset +0.18 eV, dipole +0.05 eV and work of separation 0.26 J/m², with a bare ionisation energy of 5.41 eV for GaSe and As–Se nearest across (its joined cell's furthest atom, of B, moved 0.47 Å; less sure, for states deep in a bare slab's gap)", "another pair of endings ties with the first, in this ranking or in the potential's alone, so its values could have come first"], "bonding": "shortest distance across 3.66 Å (As–Se, the film's atom first); contacts within 1.17 times their covalent radii and 0.7 Å of both atoms' shortest: none", "structure": {"cell_A": [[0.0, 6.512, 0.0], [-9.4, -3.256, 0.0], [0.0, 0.0, 69.12]], "symbols": "Se Ga Ga Se Se Ga Ga Se Se Ga Ga Se Se Ga Ga Se Se Ga Ga Se Se Ga Ga Se Se Ga Ga Se Se Ga Ga Se Se Ga Ga Se Se Ga Ga Se Se Ga Ga Se Se Ga Ga Se Se Ga Ga Se Se Ga Ga Se Se Ga Ga Se Se Ga Ga Se Se Ga Ga Se Se Ga Ga Se Se Ga Ga Se Se Ga Ga Se B As B As B As B As B As B As B As B As B As B As B As B As B As B As B As B As B As B As B As B As B As B As B As B As B As B As B As B As B As B As B As B As B As B As B As B As B As B As B As B As B As B As B As B As B As B As B As B As B As B As B As B As B As B As B As B As", "substrate_atoms": 80, "positions_from_the_learned_potential_A": [[-5.64, 1.09, 7.27], [-7.52, 0.0, 8.43], [-7.52, -0.0, 10.87], [-5.64, 1.09, 12.03], [-7.52, 0.0, 15.3], [-7.52, 2.17, 16.46], [-7.52, 2.17, 18.89], [-7.52, 0.0, 20.05], [-5.64, 1.09, 23.31], [-7.52, 0.0, 24.47], [-7.52, 0.0, 26.9], [-5.64, 1.09, 28.06], [-7.52, 0.0, 31.33], [-7.52, 2.18, 32.49], [-7.52, 2.18, 34.94], [-7.52, -0.0, 36.05], [-1.88, 1.09, 7.27], [-3.76, 0.0, 8.43], [-3.76, -0.0, 10.87], [-1.88, 1.09, 12.03], [-3.76, 0.0, 15.3], [-3.76, 2.17, 16.46], [-3.76, 2.17, 18.89], [-3.76, 0.0, 20.05], [-1.88, 1.09, 23.31], [-3.76, 0.0, 24.47], [-3.76, 0.0, 26.9], [-1.88, 1.09, 28.06], [-3.76, 0.0, 31.33], [-3.76, 2.17, 32.49], [-3.76, 2.16, 34.93], [-3.77, -0.0, 36.09], [-3.76, 4.34, 7.27], [-5.64, 3.26, 8.43], [-5.64, 3.26, 10.87], [-3.76, 4.34, 12.03], [-5.64, 3.26, 15.3], [-5.64, -1.09, 16.46], [-5.64, -1.09, 18.89], [-5.64, 3.26, 20.05], [-3.76, 4.34, 23.31], [-5.64, 3.26, 24.47], [-5.64, 3.26, 26.9], [-3.76, 4.34, 28.06], [-5.64, 3.26, 31.33], [-5.64, -1.09, 32.48], [-5.63, -1.1, 34.92], [-5.63, 3.26, 36.1], [-7.52, -2.17, 7.27], [-0.0, 0.0, 8.43], [-9.4, 3.26, 10.87], [-7.52, -2.17, 12.03], [0.0, 0.0, 15.3], [0.0, 2.17, 16.46], [0.0, 2.17, 18.89], [0.0, 0.0, 20.05], [-7.52, -2.17, 23.31], [0.0, 0.0, 24.47], [0.0, 0.0, 26.9], [-7.52, -2.17, 28.06], [0.0, 0.0, 31.33], [-0.0, 2.16, 32.48], [-9.4, -1.11, 34.92], [-0.0, 0.0, 36.12], [-0.0, 4.34, 7.27], [-1.88, 3.26, 8.43], [-1.88, 3.26, 10.87], [0.0, 4.34, 12.03], [-1.88, 3.26, 15.3], [-1.88, 5.43, 16.46], [-1.88, 5.43, 18.89], [-1.88, 3.26, 20.05], [0.0, 4.34, 23.31], [-1.88, 3.26, 24.47], [-1.88, 3.26, 26.9], [0.0, 4.34, 28.06], [-1.88, 3.26, 31.33], [-1.88, 5.43, 32.49], [-1.87, 5.43, 34.93], [-1.87, 3.25, 36.06], [-4.02, 4.89, 61.29], [-5.04, 0.0, 61.85], [-1.38, 0.0, 59.97], [-2.57, 4.89, 59.94], [-3.73, 4.89, 58.22], [-4.93, 0.01, 58.25], [-6.07, 0.0, 56.54], [-2.57, 4.89, 56.54], [-3.72, 4.89, 54.84], [-4.92, 0.01, 54.84], [-6.07, 0.0, 53.14], [-2.57, 4.89, 53.13], [-3.72, 4.89, 51.43], [-4.92, 0.01, 51.43], [-1.37, 0.0, 49.73], [-2.57, 4.89, 49.73], [-3.72, 4.89, 48.03], [-4.92, 0.01, 48.03], [-6.07, 0.0, 46.32], [-2.57, 4.89, 46.32], [-3.72, 4.89, 44.62], [-4.92, 0.01, 44.62], [-6.08, 0.0, 42.94], [-2.58, 4.89, 42.91], [-3.73, 4.89, 41.2], [-4.92, 0.0, 41.22], [-6.37, 0.0, 39.86], [-2.69, 4.88, 39.32], [-8.72, 1.63, 61.29], [-0.34, 0.0, 61.85], [-6.08, 3.26, 59.97], [-7.27, 1.63, 59.94], [-8.43, 1.63, 58.22], [-0.23, 0.01, 58.25], [-1.37, 0.0, 56.54], [-7.27, 1.63, 56.54], [-8.42, 1.63, 54.84], [-0.22, 0.01, 54.84], [-1.37, 0.0, 53.14], [-7.27, 1.63, 53.13], [-8.42, 1.63, 51.43], [-0.22, 0.01, 51.43], [-6.07, 3.26, 49.73], [-7.27, 1.63, 49.73], [-8.42, 1.63, 48.03], [-0.22, 0.01, 48.03], [-1.37, 0.0, 46.32], [-7.27, 1.63, 46.32], [-8.42, 1.63, 44.62], [-0.22, 0.01, 44.62], [-1.38, 0.0, 42.94], [-7.28, 1.64, 42.91], [-8.43, 1.63, 41.19], [-0.22, 0.0, 41.21], [-1.68, 0.0, 39.85], [-7.38, 1.63, 39.32], [-4.02, 1.63, 61.29], [-5.04, 3.26, 61.85], [-1.38, 3.26, 59.97], [-2.57, 1.63, 59.94], [-3.73, 1.63, 58.22], [-4.93, 3.26, 58.25], [-6.07, 3.26, 56.54], [-2.57, 1.63, 56.54], [-3.72, 1.63, 54.84], [-4.92, 3.26, 54.84], [-6.07, 3.26, 53.14], [-2.57, 1.63, 53.13], [-3.72, 1.63, 51.43], [-4.92, 3.26, 51.43], [-1.37, 3.26, 49.73], [-2.57, 1.63, 49.73], [-3.72, 1.63, 48.03], [-4.92, 3.26, 48.03], [-6.07, 3.26, 46.32], [-2.57, 1.63, 46.32], [-3.72, 1.63, 44.62], [-4.92, 3.26, 44.62], [-6.08, 3.26, 42.94], [-2.58, 1.63, 42.92], [-3.73, 1.63, 41.2], [-4.91, 3.26, 41.23], [-6.36, 3.26, 39.87], [-2.7, 1.64, 39.31], [-8.72, -1.63, 61.29], [-0.34, 3.26, 61.85], [-6.08, 0.0, 59.97], [-7.27, -1.62, 59.94], [-8.43, -1.62, 58.22], [-0.23, 3.26, 58.25], [-1.37, 3.26, 56.54], [-7.27, -1.62, 56.54], [-8.42, -1.62, 54.84], [-0.22, 3.26, 54.84], [-1.37, 3.26, 53.14], [-7.27, -1.62, 53.13], [-8.42, -1.62, 51.43], [-0.22, 3.26, 51.43], [-6.07, 0.0, 49.73], [-7.27, -1.62, 49.73], [-8.42, -1.62, 48.03], [-0.22, 3.26, 48.03], [-1.37, 3.26, 46.32], [-7.27, -1.62, 46.32], [-8.42, -1.62, 44.62], [-0.22, 3.26, 44.62], [-1.38, 3.26, 42.94], [-7.28, -1.62, 42.92], [-8.43, -1.63, 41.19], [-0.22, 3.26, 41.22], [-1.67, 3.26, 39.87], [-7.38, -1.63, 39.31]], "relaxed_positions_A": [[-5.64, 1.09, 7.27], [-7.52, 0.0, 8.43], [-7.52, -0.0, 10.87], [-5.64, 1.09, 12.03], [-7.52, 0.0, 15.3], [-7.52, 2.17, 16.46], [-7.52, 2.17, 18.89], [-7.52, 0.0, 20.05], [-5.64, 1.09, 23.31], [-7.52, 0.0, 24.47], [-7.52, 0.0, 26.9], [-5.64, 1.09, 28.06], [-7.52, 0.0, 31.33], [-7.52, 2.18, 32.49], [-7.52, 2.18, 34.93], [-7.51, -0.0, 36.04], [-1.88, 1.09, 7.27], [-3.76, 0.0, 8.43], [-3.76, -0.0, 10.87], [-1.88, 1.09, 12.03], [-3.76, 0.0, 15.3], [-3.76, 2.17, 16.46], [-3.76, 2.17, 18.89], [-3.76, 0.0, 20.05], [-1.88, 1.09, 23.31], [-3.76, 0.0, 24.47], [-3.76, 0.0, 26.9], [-1.88, 1.09, 28.06], [-3.76, 0.0, 31.33], [-3.76, 2.17, 32.49], [-3.76, 2.17, 34.92], [-3.77, -0.0, 36.07], [-3.76, 4.34, 7.27], [-5.64, 3.26, 8.43], [-5.64, 3.26, 10.87], [-3.76, 4.34, 12.03], [-5.64, 3.26, 15.3], [-5.64, -1.09, 16.46], [-5.64, -1.09, 18.89], [-5.64, 3.26, 20.05], [-3.76, 4.34, 23.31], [-5.64, 3.26, 24.47], [-5.64, 3.26, 26.9], [-3.76, 4.34, 28.06], [-5.64, 3.26, 31.33], [-5.64, -1.09, 32.48], [-5.63, -1.1, 34.9], [-5.63, 3.26, 36.09], [-7.52, -2.17, 7.27], [-0.0, 0.0, 8.43], [-9.4, 3.26, 10.87], [-7.52, -2.17, 12.03], [0.0, 0.0, 15.3], [0.0, 2.17, 16.46], [0.0, 2.17, 18.89], [0.0, 0.0, 20.05], [-7.52, -2.17, 23.31], [0.0, 0.0, 24.47], [0.0, 0.0, 26.9], [-7.52, -2.17, 28.06], [0.0, 0.0, 31.33], [-0.0, 2.17, 32.48], [-9.4, -1.1, 34.91], [-0.01, -0.0, 36.1], [-0.0, 4.34, 7.27], [-1.88, 3.26, 8.43], [-1.88, 3.26, 10.87], [0.0, 4.34, 12.03], [-1.88, 3.26, 15.3], [-1.88, 5.43, 16.46], [-1.88, 5.43, 18.89], [-1.88, 3.26, 20.05], [0.0, 4.34, 23.31], [-1.88, 3.26, 24.47], [-1.88, 3.26, 26.9], [0.0, 4.34, 28.06], [-1.88, 3.26, 31.33], [-1.88, 5.43, 32.49], [-1.88, 5.43, 34.92], [-1.87, 3.26, 36.06], [-4.02, 4.88, 61.3], [-5.03, -0.0, 61.86], [-1.37, 0.0, 59.98], [-2.56, 4.89, 59.95], [-3.72, 4.89, 58.24], [-4.92, 0.0, 58.26], [-6.07, 0.0, 56.55], [-2.56, 4.89, 56.55], [-3.72, 4.89, 54.85], [-4.91, 0.0, 54.85], [-6.07, 0.0, 53.15], [-2.56, 4.89, 53.15], [-3.72, 4.89, 51.44], [-4.91, 0.0, 51.44], [-1.37, 0.0, 49.74], [-2.56, 4.89, 49.74], [-3.72, 4.89, 48.04], [-4.91, 0.0, 48.04], [-6.07, 0.0, 46.34], [-2.56, 4.89, 46.33], [-3.72, 4.89, 44.63], [-4.91, 0.0, 44.63], [-6.08, 0.0, 42.94], [-2.57, 4.89, 42.92], [-3.73, 4.89, 41.21], [-4.92, 0.0, 41.22], [-6.38, 0.0, 39.87], [-2.69, 4.88, 39.31], [-8.72, 1.63, 61.3], [-0.33, -0.0, 61.86], [-6.07, 3.26, 59.98], [-7.26, 1.63, 59.95], [-8.42, 1.63, 58.24], [-0.22, 0.0, 58.26], [-1.37, 0.0, 56.55], [-7.26, 1.63, 56.55], [-8.42, 1.63, 54.85], [-0.22, 0.0, 54.85], [-1.37, 0.0, 53.15], [-7.26, 1.63, 53.15], [-8.42, 1.63, 51.44], [-0.22, 0.0, 51.44], [-6.07, 3.26, 49.74], [-7.26, 1.63, 49.74], [-8.42, 1.63, 48.04], [-0.22, 0.0, 48.04], [-1.37, 0.0, 46.34], [-7.26, 1.63, 46.33], [-8.42, 1.63, 44.63], [-0.22, 0.0, 44.63], [-1.38, 0.0, 42.94], [-7.27, 1.63, 42.92], [-8.43, 1.63, 41.21], [-0.21, 0.0, 41.22], [-1.68, 0.0, 39.87], [-7.4, 1.63, 39.32], [-4.02, 1.63, 61.3], [-5.03, 3.26, 61.86], [-1.37, 3.26, 59.98], [-2.56, 1.63, 59.95], [-3.72, 1.63, 58.24], [-4.92, 3.26, 58.26], [-6.07, 3.26, 56.55], [-2.56, 1.63, 56.55], [-3.72, 1.63, 54.85], [-4.91, 3.26, 54.85], [-6.07, 3.26, 53.15], [-2.56, 1.63, 53.15], [-3.72, 1.63, 51.44], [-4.91, 3.26, 51.44], [-1.37, 3.26, 49.74], [-2.56, 1.63, 49.74], [-3.72, 1.63, 48.04], [-4.91, 3.26, 48.04], [-6.07, 3.26, 46.34], [-2.56, 1.63, 46.33], [-3.72, 1.63, 44.63], [-4.91, 3.26, 44.63], [-6.08, 3.26, 42.94], [-2.57, 1.63, 42.92], [-3.73, 1.63, 41.21], [-4.91, 3.26, 41.22], [-6.38, 3.26, 39.87], [-2.69, 1.64, 39.31], [-8.72, -1.63, 61.3], [-0.33, 3.26, 61.86], [-6.07, 0.0, 59.98], [-7.26, -1.63, 59.95], [-8.42, -1.63, 58.24], [-0.22, 3.26, 58.26], [-1.37, 3.26, 56.55], [-7.26, -1.63, 56.55], [-8.42, -1.63, 54.85], [-0.22, 3.26, 54.85], [-1.37, 3.26, 53.15], [-7.26, -1.63, 53.15], [-8.42, -1.63, 51.44], [-0.22, 3.26, 51.44], [-6.07, 0.0, 49.74], [-7.26, -1.63, 49.74], [-8.42, -1.63, 48.04], [-0.22, 3.26, 48.04], [-1.37, 3.26, 46.34], [-7.26, -1.63, 46.33], [-8.42, -1.63, 44.63], [-0.22, 3.26, 44.63], [-1.38, 3.26, 42.95], [-7.27, -1.63, 42.92], [-8.42, -1.63, 41.21], [-0.21, 3.26, 41.23], [-1.67, 3.26, 39.88], [-7.4, -1.63, 39.31]], "largest_force_eV_per_A": 0.046}, "notes_on_the_results": {"warnings": ["Alone, the slab of BAs has states deep in its gap, as a face that isn't fully reconstructed does. Its bare levels, the dipole and the work may therefore be far from a real surface's, and so may the line-up where the crystals hardly bond."]}, "run_times": ["structure search with the learned potential PET-MAD and D3 (192 atoms): 375 s on 16 vCPUs (AMD EPYC).", "r²SCAN+rVV10 potentials and edges of a bulk crystal in our DFT code, 2 runs (2 to 8 atoms): 4 to 5 s each on 16 vCPUs (AMD EPYC).", "HSE06 band edges of a bulk crystal in our DFT code, 2 runs (2 to 8 atoms): 8 to 9 s each on 16 vCPUs (AMD EPYC, Intel Xeon).", "r²SCAN+rVV10 relaxation of a slab in our DFT code, 5 runs (80 to 192 atoms): 45 to 686 s each on 16 vCPUs (AMD EPYC, Intel Xeon).", "r²SCAN+rVV10 single point of a slab in our DFT code, 5 runs (80 to 192 atoms): 29 to 478 s each on 16 vCPUs (AMD EPYC)."]}